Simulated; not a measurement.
{"series": "Thermal ALD on Rh(111) from Rh(acac)(CO)2", "what_changes": "the co-reactant", "about": "These values are gathered from the members' own records, and the series may have further members that aren't given here. A pair of members is compared in the methods that have both. The methods disagree on it if two put it in opposite orders, each by more than any stated margin, and it's otherwise too close to tell if one is within that margin. Signs are counted likewise. A percentage is null where the mean size is within the margin. Agreement between methods doesn't show that they're right.", "quantities": [{"quantity": "the lowest temperature at which the film grows, limited or not, in K", "methods_and_checks": ["Our own mean-field simulations of thermal ALD on one face of the film, every 25 °C from 50 to 650 °C, with rate constants from plane-wave DFT: rev-vdW-DF2's structures and vibrations, and each functional's single points. The model has only the film's own surface and buries free carbon only where a quantity says so, so it can miss the decomposition that ends a real window. It assumes that by-products never return, so that an uphill cycle can run, that a dose of Si or B limits itself, and that just one layer of a compound film can react in a cycle, and mixes freely. It also assumes that H and a co-reactant's own species don't crowd the precursor's, though in DFT's layers they do. Many windows rest on that, so a note gives rev-vdW-DF2's value with shared crowding where it differs. Each cycle has its own list of steps, whose choice can change a carbon-bearing precursor's growth hundreds of times, and decide whether there is any. A full layer can jam, since a step's products need their whole size in it, which can give a false lack of growth. Growth counts as the film's where it's near its composition, the precursor doesn't go on depositing with its residues, and no one foreign solid stays favoured, with over one atom a nm² of its foreign elements on the face, through all the doses (in unlimited growth, the precursor's) of the last cycle, or of most of the last ones where they swing. One usually is after some dose, so a real film may be impure. Growth doesn't count as self-limited where a longer dose of the precursor, or of a co-reactant with Al or Zn, was found to raise the deposit steeply, to several layers. All four functionals put every checked deposition from a halide, a carbonyl or RuO4 too far uphill, by about half of its enthalpy's mean size, so a lack of growth, or etching, may be false even where they agree. This model missed our pass mark against published processes (70% of each outcome right, and temperatures within 50 K, better than guessing their median and 75% in order). So did an earlier version, whose cases guided its changes. It ran at its own doses, on flat faces, and is fitted to no case, but wasn't built blind to any. Growth counted, self-limited or not, at any temperature that the paper tried, unless one foreign solid stayed favoured. The figures are rev-vdW-DF2's. Its new cases are too few for a pass. Of 6 processes that grew the metal, it grew it in 3, but all of those are just old cases with one more dose. In 6 that grew an oxide or a nitride, it grew no metal, but nothing else either. For 7 precursors, its temperatures of decomposition were a mean 219 K from the published ones (42% of the absolute temperature; +162 K with its sign), or 120 K (23%; +40 K) if their carbon can become graphite, against 85 K for guessing their median. Many of the published ones are only upper bounds, and one is disputed. On the old cases, which are no test of the changes, it grew the metal in 19 of the 24 that did (RPBE in 4, and rev-vdW-DF2 in 2 if every adsorbate crowds every other), and wrongly in 3 of the 11 that didn't. It was off by 78 K (16%; +58 K) in 18 lowest reported temperatures of growth, against 47 K for guessing, and by 267 K (50%; +255 K) in 8 of decomposition, or 126 K (24%; +37 K) with graphite, against 86 K. Temperatures outside 50 to 650 °C count as those ends, and without graphite 9 of the 15 precursors didn't decompose below 650 °C. Most of the processes that grew the metal burn the ligands of Ru, Rh or Ir, and none confirms the model's growth from a chloride, or of a silicide or an aluminide. The model also missed our pass mark on published processes for Co, Cu, Ni, Pt, W and four nitrides, with no silicide or aluminide among them. They were listed beforehand, but the model was then changed after runs on closely related cycles, and a few weren't calculated. In rev-vdW-DF2 it grew the metal in 13 of 15 that did (7 if every adsorbate crowds every other, and 4 in RPBE), though two of those were only a Cu precursor's own decomposition. The count stayed at 13 until more of nitrogen's steps were added, which made it 14, but that came after these results had been seen, so the gain is no test. It grew the metal in just 2 of 12 more that had been set aside as poorer tests. It grew a conducting nitride in 2 of 10 that did, and only from 450 °C. Of 28 that gave an oxide, another nitride or nothing, it wrongly grew the conductor in 11 (4 with that crowding), and nothing in 14. With O₂ or O₃ as the only co-reactant, all 12 processes of Co, Cu, Ni and W really gave oxides, but it gave the metal in 7. It was off by a mean 122 K (23% of the absolute temperature; +89 K with its sign) in 11 lowest reported temperatures of growth, most of all on the nitrides, against 79 K for guessing their median. In 11 temperatures of decomposition, many only bounds and none on Cu or Ni, it was off by 264 K (51%; +264 K), or 135 K (26%; +84 K) with graphite, against 66 K. Those figures count as 650 °C the 2 that didn't grow below that, and the 7 that didn't decompose (1 with graphite)."], "members": [{"member": "(CH3)2NNH2", "note": "None up to 923 K in rev-vdW-DF2, r²SCAN+rVV10 and optB88-vdW. With shared crowding, 523 K. The cycles already deposit from 448 K in rev-vdW-DF2 (solid C), 523 K in r²SCAN+rVV10 (solid C), 423 K in optB88-vdW (solid C) and 523 K in RPBE (solid C), and only the favouring of that solid keeps this from counting. How much of it would form wasn't calculated. The precursor's carbon has no sink in the model's main runs, so any that stays shuts the face, and limits the growth by assumption. A lack of deposition by the precursor alone, or a window's upper end, is therefore no sign that it's stable.", "RPBE": 573.0}, {"member": "(CH3)3CNH2", "note": "None up to 923 K in rev-vdW-DF2, r²SCAN+rVV10, optB88-vdW and RPBE. The cycles already deposit from 598 K in rev-vdW-DF2 (solid C), 623 K in r²SCAN+rVV10 (solid C) and 548 K in optB88-vdW (solid C), and only the favouring of that solid keeps this from counting. How much of it would form wasn't calculated. The precursor's carbon has no sink in the model's main runs, so any that stays shuts the face, and limits the growth by assumption. A lack of deposition by the precursor alone, or a window's upper end, is therefore no sign that it's stable."}, {"member": "Al(CH3)3", "note": "None up to 923 K in rev-vdW-DF2, r²SCAN+rVV10, optB88-vdW and RPBE. The cycles already deposit from 473 K in optB88-vdW (solid C), and only the favouring of that solid keeps this from counting. How much of it would form wasn't calculated. The precursor's carbon has no sink in the model's main runs, so any that stays shuts the face, and limits the growth by assumption. A lack of deposition by the precursor alone, or a window's upper end, is therefore no sign that it's stable. Near or below the simulated amounts of CHC*, DFT's layers rebuild the face or react, so their saturation is unsure, and a real face may go on reacting."}, {"member": "AlH3(N(CH3)3)", "note": "None up to 923 K in rev-vdW-DF2, r²SCAN+rVV10, optB88-vdW and RPBE. The precursor's carbon has no sink in the model's main runs, so any that stays shuts the face, and limits the growth by assumption. A lack of deposition by the precursor alone, or a window's upper end, is therefore no sign that it's stable. Near or below the simulated amounts of CHC*, DFT's layers rebuild the face or react, so their saturation is unsure, and a real face may go on reacting."}, {"member": "B2H6", "note": "None up to 923 K in rev-vdW-DF2, r²SCAN+rVV10, optB88-vdW and RPBE. The cycles already deposit from 523 K in rev-vdW-DF2 (solid B), 548 K in r²SCAN+rVV10 (solid B) and 473 K in optB88-vdW (solid B), and only the favouring of that solid keeps this from counting. How much of it would form wasn't calculated. The precursor's carbon has no sink in the model's main runs, so any that stays shuts the face, and limits the growth by assumption. A lack of deposition by the precursor alone, or a window's upper end, is therefore no sign that it's stable. Near or below the simulated amounts of B* and CHC*, DFT's layers rebuild the face or react, so their saturation is unsure, and a real face may go on reacting."}, {"member": "CH3CH(CH3)OH", "note": "None up to 923 K in rev-vdW-DF2, r²SCAN+rVV10, optB88-vdW and RPBE. The cycles already deposit from 523 K in rev-vdW-DF2 (solid C), 548 K in r²SCAN+rVV10 (solid C) and 473 K in optB88-vdW (solid C), and only the favouring of that solid keeps this from counting. How much of it would form wasn't calculated. The precursor's carbon has no sink in the model's main runs, so any that stays shuts the face, and limits the growth by assumption. A lack of deposition by the precursor alone, or a window's upper end, is therefore no sign that it's stable. Near or below the simulated amounts of CHC*, DFT's layers rebuild the face or react, so their saturation is unsure, and a real face may go on reacting."}, {"member": "CH3CH2I and then H2", "note": "With shared crowding, 473 K. The cycles already deposit from 398 K in optB88-vdW (solid C) and 473 K in RPBE (solid C), and only the favouring of that solid keeps this from counting. How much of it would form wasn't calculated. At 225 °C rev-vdW-DF2 favours solid C after Rh(acac)(CO)2, by 1.14 eV an atom; and C after CH3CH2I, by 1.16 eV an atom. The model keeps such atoms on top, for another dose to remove, so a real film may be less pure, or that solid. The precursor's carbon has no sink in the model's main runs, so any that stays shuts the face, and limits the growth by assumption. A lack of deposition by the precursor alone, or a window's upper end, is therefore no sign that it's stable. Near or below the simulated amounts of CHC*, DFT's layers rebuild the face or react, so their saturation is unsure, and a real face may go on reacting.", "rev-vdW-DF2": 398.0, "r²SCAN+rVV10": 448.0, "optB88-vdW": 473.0, "RPBE": 698.0}, {"member": "CH3CH2OH", "note": "None up to 923 K in rev-vdW-DF2, r²SCAN+rVV10, optB88-vdW and RPBE. The cycles already deposit from 523 K in rev-vdW-DF2 (solid C), 548 K in r²SCAN+rVV10 (solid C) and 473 K in optB88-vdW (solid C), and only the favouring of that solid keeps this from counting. How much of it would form wasn't calculated. The precursor's carbon has no sink in the model's main runs, so any that stays shuts the face, and limits the growth by assumption. A lack of deposition by the precursor alone, or a window's upper end, is therefore no sign that it's stable. Near or below the simulated amounts of CHC*, DFT's layers rebuild the face or react, so their saturation is unsure, and a real face may go on reacting."}, {"member": "CH3OH", "note": "None up to 923 K in rev-vdW-DF2, r²SCAN+rVV10, optB88-vdW and RPBE. The cycles already deposit from 523 K in rev-vdW-DF2 (solid C), 548 K in r²SCAN+rVV10 (solid C) and 473 K in optB88-vdW (solid C), and only the favouring of that solid keeps this from counting. How much of it would form wasn't calculated. The precursor's carbon has no sink in the model's main runs, so any that stays shuts the face, and limits the growth by assumption. A lack of deposition by the precursor alone, or a window's upper end, is therefore no sign that it's stable. Near or below the simulated amounts of CHC*, DFT's layers rebuild the face or react, so their saturation is unsure, and a real face may go on reacting."}, {"member": "H2", "note": "With shared crowding, 473 K. The cycles already deposit from 448 K in r²SCAN+rVV10 (solid C), 398 K in optB88-vdW (solid C) and 473 K in RPBE (solid C), and only the favouring of that solid keeps this from counting. How much of it would form wasn't calculated. At 225 °C rev-vdW-DF2 favours solid C after Rh(acac)(CO)2, by 1.14 eV an atom. The model keeps such atoms on top, for another dose to remove, so a real film may be less pure, or that solid. The precursor's carbon has no sink in the model's main runs, so any that stays shuts the face, and limits the growth by assumption. A lack of deposition by the precursor alone, or a window's upper end, is therefore no sign that it's stable.", "rev-vdW-DF2": 398.0, "r²SCAN+rVV10": 473.0, "optB88-vdW": 473.0, "RPBE": 698.0}, {"member": "H2O", "note": "None up to 923 K in optB88-vdW. With shared crowding, none. The cycles already deposit from 473 K in rev-vdW-DF2 (solid C), 498 K in r²SCAN+rVV10 (solid C), 473 K in optB88-vdW (solid C) and 573 K in RPBE (solid C), and only the favouring of that solid keeps this from counting. How much of it would form wasn't calculated. The model keeps such atoms on top, for another dose to remove, so a real film may be less pure, or that solid. The precursor's carbon has no sink in the model's main runs, so any that stays shuts the face, and limits the growth by assumption. A lack of deposition by the precursor alone, or a window's upper end, is therefore no sign that it's stable.", "rev-vdW-DF2": 548.0, "r²SCAN+rVV10": 598.0, "RPBE": 623.0}, {"member": "H2O2", "note": "With shared crowding, none. The cycles already deposit from 398 K in rev-vdW-DF2 (solid C), 448 K in r²SCAN+rVV10 (solid C), 398 K in optB88-vdW (solid C) and 498 K in RPBE (solid C), and only the favouring of that solid keeps this from counting. How much of it would form wasn't calculated. The model keeps such atoms on top, for another dose to remove, so a real film may be less pure, or that solid. The precursor's carbon has no sink in the model's main runs, so any that stays shuts the face, and limits the growth by assumption. A lack of deposition by the precursor alone, or a window's upper end, is therefore no sign that it's stable. Near or below the simulated amounts of CHC*, DFT's layers rebuild the face or react, so their saturation is unsure, and a real face may go on reacting.", "rev-vdW-DF2": 473.0, "r²SCAN+rVV10": 523.0, "optB88-vdW": 448.0, "RPBE": 548.0}, {"member": "HCHO", "note": "None up to 923 K in rev-vdW-DF2, r²SCAN+rVV10, optB88-vdW and RPBE. The cycles already deposit from 498 K in rev-vdW-DF2 (solid C), 523 K in r²SCAN+rVV10 (solid C) and 473 K in optB88-vdW (solid C), and only the favouring of that solid keeps this from counting. How much of it would form wasn't calculated. The precursor's carbon has no sink in the model's main runs, so any that stays shuts the face, and limits the growth by assumption. A lack of deposition by the precursor alone, or a window's upper end, is therefore no sign that it's stable. Near or below the simulated amounts of CHC*, DFT's layers rebuild the face or react, so their saturation is unsure, and a real face may go on reacting."}, {"member": "HCOOH", "note": "None up to 923 K in rev-vdW-DF2, r²SCAN+rVV10 and optB88-vdW. The cycles already deposit from 523 K in rev-vdW-DF2 (solid C), 548 K in r²SCAN+rVV10 (solid C), 473 K in optB88-vdW (solid C) and 798 K in RPBE (solid C), and only the favouring of that solid keeps this from counting. How much of it would form wasn't calculated. The precursor's carbon has no sink in the model's main runs, so any that stays shuts the face, and limits the growth by assumption. A lack of deposition by the precursor alone, or a window's upper end, is therefore no sign that it's stable. Near or below the simulated amounts of CHC*, DFT's layers rebuild the face or react, so their saturation is unsure, and a real face may go on reacting.", "RPBE": 873.0}, {"member": "HI and then H2", "note": "With shared crowding, 498 K. The cycles already deposit from 398 K in rev-vdW-DF2 (solid C), 398 K in optB88-vdW (solid C) and 473 K in RPBE (solid C), and only the favouring of that solid keeps this from counting. How much of it would form wasn't calculated. The model keeps such atoms on top, for another dose to remove, so a real film may be less pure, or that solid. The precursor's carbon has no sink in the model's main runs, so any that stays shuts the face, and limits the growth by assumption. A lack of deposition by the precursor alone, or a window's upper end, is therefore no sign that it's stable. Near or below the simulated amounts of CHC*, DFT's layers rebuild the face or react, so their saturation is unsure, and a real face may go on reacting.", "rev-vdW-DF2": 473.0, "r²SCAN+rVV10": 448.0, "optB88-vdW": 473.0, "RPBE": 698.0}, {"member": "N2H4", "note": "None up to 923 K in optB88-vdW. With shared crowding, none. The cycles already deposit from 498 K in rev-vdW-DF2 (solid C), 523 K in r²SCAN+rVV10 (solid C), 473 K in optB88-vdW (solid C) and 498 K in RPBE (solid C), and only the favouring of that solid keeps this from counting. How much of it would form wasn't calculated. The model keeps such atoms on top, for another dose to remove, so a real film may be less pure, or that solid. The precursor's carbon has no sink in the model's main runs, so any that stays shuts the face, and limits the growth by assumption. A lack of deposition by the precursor alone, or a window's upper end, is therefore no sign that it's stable.", "rev-vdW-DF2": 523.0, "r²SCAN+rVV10": 573.0, "RPBE": 548.0}, {"member": "N2O", "note": "None up to 923 K in optB88-vdW. With shared crowding, 523 K. The cycles already deposit from 423 K in rev-vdW-DF2 (solid C), 473 K in r²SCAN+rVV10 (solid C), 423 K in optB88-vdW (solid C) and 573 K in RPBE (solid C), and only the favouring of that solid keeps this from counting. How much of it would form wasn't calculated. The model keeps such atoms on top, for another dose to remove, so a real film may be less pure, or that solid. The precursor's carbon has no sink in the model's main runs, so any that stays shuts the face, and limits the growth by assumption. A lack of deposition by the precursor alone, or a window's upper end, is therefore no sign that it's stable.", "rev-vdW-DF2": 548.0, "r²SCAN+rVV10": 573.0, "RPBE": 623.0}, {"member": "NH3", "note": "None up to 923 K in rev-vdW-DF2, r²SCAN+rVV10, optB88-vdW and RPBE. The cycles already deposit from 498 K in rev-vdW-DF2 (solid C), 548 K in r²SCAN+rVV10 (solid C), 473 K in optB88-vdW (solid C) and 898 K in RPBE (solid C), and only the favouring of that solid keeps this from counting. How much of it would form wasn't calculated. The precursor's carbon has no sink in the model's main runs, so any that stays shuts the face, and limits the growth by assumption. A lack of deposition by the precursor alone, or a window's upper end, is therefore no sign that it's stable. Near or below the simulated amounts of CHC*, DFT's layers rebuild the face or react, so their saturation is unsure, and a real face may go on reacting."}, {"member": "NH3 and then H2", "note": "With shared crowding, 473 K. The cycles already deposit from 398 K in optB88-vdW (solid C) and 473 K in RPBE (solid C), and only the favouring of that solid keeps this from counting. How much of it would form wasn't calculated. At 225 °C rev-vdW-DF2 favours solid C after Rh(acac)(CO)2, by 1.14 eV an atom; and C after NH3, by 1.14 eV an atom. The model keeps such atoms on top, for another dose to remove, so a real film may be less pure, or that solid. The precursor's carbon has no sink in the model's main runs, so any that stays shuts the face, and limits the growth by assumption. A lack of deposition by the precursor alone, or a window's upper end, is therefore no sign that it's stable.", "rev-vdW-DF2": 398.0, "r²SCAN+rVV10": 448.0, "optB88-vdW": 473.0, "RPBE": 698.0}, {"member": "O2", "note": "With shared crowding, none. The cycles already deposit from 348 K in rev-vdW-DF2 (solid C), 398 K in r²SCAN+rVV10 (solid C), 373 K in optB88-vdW (solid C) and 448 K in RPBE (solid C), and only the favouring of that solid keeps this from counting. How much of it would form wasn't calculated. The model keeps such atoms on top, for another dose to remove, so a real film may be less pure, or that solid. Its outcome depends on steps whose tops weren't found. The precursor's carbon has no sink in the model's main runs, so any that stays shuts the face, and limits the growth by assumption. A lack of deposition by the precursor alone, or a window's upper end, is therefore no sign that it's stable. RhO2 leaves as fast as its vapour pressure in the model allows at 350 to 400 °C in RPBE. That rate is an upper bound, and the pressure can be several powers of ten off, so any etching, onset or end of growth there is unsure.", "rev-vdW-DF2": 398.0, "r²SCAN+rVV10": 498.0, "optB88-vdW": 398.0, "RPBE": 498.0}, {"member": "O2 and then CH3OH", "note": "With shared crowding, none. The cycles already deposit from 348 K in rev-vdW-DF2 (solid C), 373 K in r²SCAN+rVV10 (solid C), 348 K in optB88-vdW (solid C) and 448 K in RPBE (solid C), and only the favouring of that solid keeps this from counting. How much of it would form wasn't calculated. The model keeps such atoms on top, for another dose to remove, so a real film may be less pure, or that solid. Its outcome depends on steps whose tops weren't found. The precursor's carbon has no sink in the model's main runs, so any that stays shuts the face, and limits the growth by assumption. A lack of deposition by the precursor alone, or a window's upper end, is therefore no sign that it's stable. RhO2 leaves as fast as its vapour pressure in the model allows at 350 to 400 °C in RPBE. That rate is an upper bound, and the pressure can be several powers of ten off, so any etching, onset or end of growth there is unsure.", "rev-vdW-DF2": 373.0, "r²SCAN+rVV10": 498.0, "optB88-vdW": 398.0, "RPBE": 498.0}, {"member": "O2 and then H2", "note": "With shared crowding, 473 K. The cycles already deposit from 323 K in rev-vdW-DF2 (solid C), 348 K in optB88-vdW (solid C) and 448 K in RPBE (solid C), and only the favouring of that solid keeps this from counting. How much of it would form wasn't calculated. The model keeps such atoms on top, for another dose to remove, so a real film may be less pure, or that solid. The precursor's carbon has no sink in the model's main runs, so any that stays shuts the face, and limits the growth by assumption. A lack of deposition by the precursor alone, or a window's upper end, is therefore no sign that it's stable. RhO2 leaves as fast as its vapour pressure in the model allows at 350 to 400 °C in RPBE. That rate is an upper bound, and the pressure can be several powers of ten off, so any etching, onset or end of growth there is unsure. Up to 400 °C the film is etched as RhO2 in only some functionals (400 °C in RPBE), so that may be their error. At 400 °C that gas's vapour pressure is about 1e-16 Pa in rev-vdW-DF2, 1e-21 Pa in r²SCAN+rVV10, 1e-17 Pa in optB88-vdW and 1e-4 Pa in RPBE.", "rev-vdW-DF2": 373.0, "r²SCAN+rVV10": 373.0, "optB88-vdW": 373.0, "RPBE": 498.0}, {"member": "O2 and then NH3", "note": "With shared crowding, none. The cycles already deposit from 348 K in rev-vdW-DF2 (solid C), 373 K in r²SCAN+rVV10 (solid C), 348 K in optB88-vdW (solid C) and 448 K in RPBE (solid C), and only the favouring of that solid keeps this from counting. How much of it would form wasn't calculated. The model keeps such atoms on top, for another dose to remove, so a real film may be less pure, or that solid. Its outcome depends on steps whose tops weren't found. The precursor's carbon has no sink in the model's main runs, so any that stays shuts the face, and limits the growth by assumption. A lack of deposition by the precursor alone, or a window's upper end, is therefore no sign that it's stable. RhO2 leaves as fast as its vapour pressure in the model allows at 350 to 400 °C in RPBE. That rate is an upper bound, and the pressure can be several powers of ten off, so any etching, onset or end of growth there is unsure.", "rev-vdW-DF2": 398.0, "r²SCAN+rVV10": 473.0, "optB88-vdW": 398.0, "RPBE": 498.0}, {"member": "O3", "note": "With shared crowding, none. The cycles already deposit from 398 K in r²SCAN+rVV10 (solid Rh2O3), and only the favouring of that solid keeps this from counting. How much of it would form wasn't calculated. The model keeps such atoms on top, for another dose to remove, so a real film may be less pure, or that solid. The precursor's carbon has no sink in the model's main runs, so any that stays shuts the face, and limits the growth by assumption. A lack of deposition by the precursor alone, or a window's upper end, is therefore no sign that it's stable.", "rev-vdW-DF2": 373.0, "r²SCAN+rVV10": 423.0, "optB88-vdW": 398.0, "RPBE": 473.0}, {"member": "O3 and then H2", "note": "Perhaps lower in rev-vdW-DF2 and RPBE. With shared crowding, 548 K. The model keeps such atoms on top, for another dose to remove, so a real film may be less pure, or that solid. The precursor's carbon has no sink in the model's main runs, so any that stays shuts the face, and limits the growth by assumption. A lack of deposition by the precursor alone, or a window's upper end, is therefore no sign that it's stable.", "rev-vdW-DF2": 323.0, "r²SCAN+rVV10": 348.0, "optB88-vdW": 348.0, "RPBE": 323.0}, {"member": "Si2H6", "note": "None up to 923 K in rev-vdW-DF2, r²SCAN+rVV10, optB88-vdW and RPBE. The cycles already deposit from 523 K in rev-vdW-DF2 (solid SiC), 548 K in r²SCAN+rVV10 (solid Si) and 473 K in optB88-vdW (solid SiC), and only the favouring of that solid keeps this from counting. How much of it would form wasn't calculated. The precursor's carbon has no sink in the model's main runs, so any that stays shuts the face, and limits the growth by assumption. A lack of deposition by the precursor alone, or a window's upper end, is therefore no sign that it's stable. Near or below the simulated amounts of CHC*, DFT's layers rebuild the face or react, so their saturation is unsure, and a real face may go on reacting."}, {"member": "SiH4", "note": "None up to 923 K in rev-vdW-DF2, r²SCAN+rVV10, optB88-vdW and RPBE. The cycles already deposit from 523 K in rev-vdW-DF2 (solid Si), 548 K in r²SCAN+rVV10 (solid Si) and 473 K in optB88-vdW (solid Si), and only the favouring of that solid keeps this from counting. How much of it would form wasn't calculated. The precursor's carbon has no sink in the model's main runs, so any that stays shuts the face, and limits the growth by assumption. A lack of deposition by the precursor alone, or a window's upper end, is therefore no sign that it's stable. Near or below the simulated amounts of CHC*, DFT's layers rebuild the face or react, so their saturation is unsure, and a real face may go on reacting."}, {"member": "Zn(C2H5)2", "note": "None up to 923 K in rev-vdW-DF2, r²SCAN+rVV10, optB88-vdW and RPBE. The cycles already deposit from 548 K in rev-vdW-DF2 (solid C), 923 K in r²SCAN+rVV10 (solid C) and 523 K in optB88-vdW (solid C), and only the favouring of that solid keeps this from counting. How much of it would form wasn't calculated. The precursor's carbon has no sink in the model's main runs, so any that stays shuts the face, and limits the growth by assumption. A lack of deposition by the precursor alone, or a window's upper end, is therefore no sign that it's stable. That rate is an upper bound, and the pressure can be several powers of ten off, so any etching, onset or end of growth there is unsure. Near or below the simulated amounts of CHC*, DFT's layers rebuild the face or react, so their saturation is unsure, and a real face may go on reacting."}, {"member": "chd", "note": "None up to 923 K in rev-vdW-DF2, optB88-vdW and RPBE. The cycles already deposit from 398 K in rev-vdW-DF2 (solid C), 423 K in r²SCAN+rVV10 (solid C) and 398 K in optB88-vdW (solid C), and only the favouring of that solid keeps this from counting. How much of it would form wasn't calculated. The precursor's carbon has no sink in the model's main runs, so any that stays shuts the face, and limits the growth by assumption. A lack of deposition by the precursor alone, or a window's upper end, is therefore no sign that it's stable.", "r²SCAN+rVV10": 473.0}], "agreement": {"all methods but RPBE": {"on_each_member's_sign": {"agree": 14, "disagree": 0}, "on_each_pair's_order": {"agree": 46, "disagree": 6, "too_close_to_tell": 39}}, "all methods": {"on_each_member's_sign": {"agree": 14, "disagree": 0}, "on_each_pair's_order": {"agree": 33, "disagree": 22, "too_close_to_tell": 36}}, "rev-vdW-DF2 against r²SCAN+rVV10": {"on_each_member's_sign": {"agree": 14, "disagree": 0}, "on_each_pair's_order": {"agree": 49, "disagree": 2, "too_close_to_tell": 40}, "mean_absolute_difference_as_percent_of_the_mean_size": 11.2, "mean_absolute_difference_in_changes_between_members_as_percent_of_their_mean_size": 49.8}, "optB88-vdW against r²SCAN+rVV10": {"on_each_member's_sign": {"agree": 11, "disagree": 0}, "on_each_pair's_order": {"agree": 17, "disagree": 6, "too_close_to_tell": 32}, "mean_difference": -27.3, "mean_absolute_difference_as_percent_of_the_mean_size": 9.1, "mean_absolute_difference_in_changes_between_members_as_percent_of_their_mean_size": 95.5}, "RPBE against r²SCAN+rVV10": {"on_each_member's_sign": {"agree": 14, "disagree": 0}, "on_each_pair's_order": {"agree": 37, "disagree": 22, "too_close_to_tell": 32}, "mean_difference": 87.5, "mean_absolute_difference_as_percent_of_the_mean_size": 19.8, "mean_absolute_difference_in_changes_between_members_as_percent_of_their_mean_size": 142.7}}}, {"quantity": "the width of the film's window of self-limited growth up to 400 °C, in K (25 for each temperature in it)", "methods_and_checks": ["Our own mean-field simulations of thermal ALD on one face of the film, every 25 °C from 50 to 650 °C, with rate constants from plane-wave DFT: rev-vdW-DF2's structures and vibrations, and each functional's single points. The model has only the film's own surface and buries free carbon only where a quantity says so, so it can miss the decomposition that ends a real window. It assumes that by-products never return, so that an uphill cycle can run, that a dose of Si or B limits itself, and that just one layer of a compound film can react in a cycle, and mixes freely. It also assumes that H and a co-reactant's own species don't crowd the precursor's, though in DFT's layers they do. Many windows rest on that, so a note gives rev-vdW-DF2's value with shared crowding where it differs. Each cycle has its own list of steps, whose choice can change a carbon-bearing precursor's growth hundreds of times, and decide whether there is any. A full layer can jam, since a step's products need their whole size in it, which can give a false lack of growth. Growth counts as the film's where it's near its composition, the precursor doesn't go on depositing with its residues, and no one foreign solid stays favoured, with over one atom a nm² of its foreign elements on the face, through all the doses (in unlimited growth, the precursor's) of the last cycle, or of most of the last ones where they swing. One usually is after some dose, so a real film may be impure. Growth doesn't count as self-limited where a longer dose of the precursor, or of a co-reactant with Al or Zn, was found to raise the deposit steeply, to several layers. All four functionals put every checked deposition from a halide, a carbonyl or RuO4 too far uphill, by about half of its enthalpy's mean size, so a lack of growth, or etching, may be false even where they agree. This model missed our pass mark against published processes (70% of each outcome right, and temperatures within 50 K, better than guessing their median and 75% in order). So did an earlier version, whose cases guided its changes. It ran at its own doses, on flat faces, and is fitted to no case, but wasn't built blind to any. Growth counted, self-limited or not, at any temperature that the paper tried, unless one foreign solid stayed favoured. The figures are rev-vdW-DF2's. Its new cases are too few for a pass. Of 6 processes that grew the metal, it grew it in 3, but all of those are just old cases with one more dose. In 6 that grew an oxide or a nitride, it grew no metal, but nothing else either. For 7 precursors, its temperatures of decomposition were a mean 219 K from the published ones (42% of the absolute temperature; +162 K with its sign), or 120 K (23%; +40 K) if their carbon can become graphite, against 85 K for guessing their median. Many of the published ones are only upper bounds, and one is disputed. On the old cases, which are no test of the changes, it grew the metal in 19 of the 24 that did (RPBE in 4, and rev-vdW-DF2 in 2 if every adsorbate crowds every other), and wrongly in 3 of the 11 that didn't. It was off by 78 K (16%; +58 K) in 18 lowest reported temperatures of growth, against 47 K for guessing, and by 267 K (50%; +255 K) in 8 of decomposition, or 126 K (24%; +37 K) with graphite, against 86 K. Temperatures outside 50 to 650 °C count as those ends, and without graphite 9 of the 15 precursors didn't decompose below 650 °C. Most of the processes that grew the metal burn the ligands of Ru, Rh or Ir, and none confirms the model's growth from a chloride, or of a silicide or an aluminide. The model also missed our pass mark on published processes for Co, Cu, Ni, Pt, W and four nitrides, with no silicide or aluminide among them. They were listed beforehand, but the model was then changed after runs on closely related cycles, and a few weren't calculated. In rev-vdW-DF2 it grew the metal in 13 of 15 that did (7 if every adsorbate crowds every other, and 4 in RPBE), though two of those were only a Cu precursor's own decomposition. The count stayed at 13 until more of nitrogen's steps were added, which made it 14, but that came after these results had been seen, so the gain is no test. It grew the metal in just 2 of 12 more that had been set aside as poorer tests. It grew a conducting nitride in 2 of 10 that did, and only from 450 °C. Of 28 that gave an oxide, another nitride or nothing, it wrongly grew the conductor in 11 (4 with that crowding), and nothing in 14. With O₂ or O₃ as the only co-reactant, all 12 processes of Co, Cu, Ni and W really gave oxides, but it gave the metal in 7. It was off by a mean 122 K (23% of the absolute temperature; +89 K with its sign) in 11 lowest reported temperatures of growth, most of all on the nitrides, against 79 K for guessing their median. In 11 temperatures of decomposition, many only bounds and none on Cu or Ni, it was off by 264 K (51%; +264 K), or 135 K (26%; +84 K) with graphite, against 66 K. Those figures count as 650 °C the 2 that didn't grow below that, and the 7 that didn't decompose (1 with graphite)."], "members": [{"member": "(CH3)2NNH2", "note": "With shared crowding, 75 K. The precursor's carbon has no sink in the model's main runs, so any that stays shuts the face, and limits the growth by assumption. A lack of deposition by the precursor alone, or a window's upper end, is therefore no sign that it's stable.", "rev-vdW-DF2": 0.0, "r²SCAN+rVV10": 0.0, "optB88-vdW": 0.0}, {"member": "(CH3)3CNH2", "note": "The precursor's carbon has no sink in the model's main runs, so any that stays shuts the face, and limits the growth by assumption. A lack of deposition by the precursor alone, or a window's upper end, is therefore no sign that it's stable.", "rev-vdW-DF2": 0.0, "r²SCAN+rVV10": 0.0, "optB88-vdW": 0.0, "RPBE": 0.0}, {"member": "Al(CH3)3", "note": "The precursor's carbon has no sink in the model's main runs, so any that stays shuts the face, and limits the growth by assumption. A lack of deposition by the precursor alone, or a window's upper end, is therefore no sign that it's stable. Near or below the simulated amounts of CHC*, DFT's layers rebuild the face or react, so their saturation is unsure, and a real face may go on reacting.", "rev-vdW-DF2": 0.0, "r²SCAN+rVV10": 0.0, "optB88-vdW": 0.0, "RPBE": 0.0}, {"member": "AlH3(N(CH3)3)", "note": "The precursor's carbon has no sink in the model's main runs, so any that stays shuts the face, and limits the growth by assumption. A lack of deposition by the precursor alone, or a window's upper end, is therefore no sign that it's stable. Near or below the simulated amounts of CHC*, DFT's layers rebuild the face or react, so their saturation is unsure, and a real face may go on reacting.", "rev-vdW-DF2": 0.0, "r²SCAN+rVV10": 0.0, "optB88-vdW": 0.0, "RPBE": 0.0}, {"member": "B2H6", "note": "The precursor's carbon has no sink in the model's main runs, so any that stays shuts the face, and limits the growth by assumption. A lack of deposition by the precursor alone, or a window's upper end, is therefore no sign that it's stable. Near or below the simulated amounts of B* and CHC*, DFT's layers rebuild the face or react, so their saturation is unsure, and a real face may go on reacting.", "rev-vdW-DF2": 0.0, "r²SCAN+rVV10": 0.0, "optB88-vdW": 0.0, "RPBE": 0.0}, {"member": "CH3CH(CH3)OH", "note": "The precursor's carbon has no sink in the model's main runs, so any that stays shuts the face, and limits the growth by assumption. A lack of deposition by the precursor alone, or a window's upper end, is therefore no sign that it's stable. Near or below the simulated amounts of CHC*, DFT's layers rebuild the face or react, so their saturation is unsure, and a real face may go on reacting.", "rev-vdW-DF2": 0.0, "r²SCAN+rVV10": 0.0, "optB88-vdW": 0.0, "RPBE": 0.0}, {"member": "CH3CH2I and then H2", "note": "With shared crowding, 75 K. The precursor's own deposition leaves 25 K of rev-vdW-DF2's window if its carbon can also become graphite with no barrier. At 225 °C rev-vdW-DF2 favours solid C after Rh(acac)(CO)2, by 1.14 eV an atom; and C after CH3CH2I, by 1.16 eV an atom. The model keeps such atoms on top, for another dose to remove, so a real film may be less pure, or that solid. The precursor's carbon has no sink in the model's main runs, so any that stays shuts the face, and limits the growth by assumption. A lack of deposition by the precursor alone, or a window's upper end, is therefore no sign that it's stable. Near or below the simulated amounts of CHC*, DFT's layers rebuild the face or react, so their saturation is unsure, and a real face may go on reacting.", "RPBE": 0.0}, {"member": "CH3CH2OH", "note": "The precursor's carbon has no sink in the model's main runs, so any that stays shuts the face, and limits the growth by assumption. A lack of deposition by the precursor alone, or a window's upper end, is therefore no sign that it's stable. Near or below the simulated amounts of CHC*, DFT's layers rebuild the face or react, so their saturation is unsure, and a real face may go on reacting.", "rev-vdW-DF2": 0.0, "r²SCAN+rVV10": 0.0, "optB88-vdW": 0.0, "RPBE": 0.0}, {"member": "CH3OH", "note": "The precursor's carbon has no sink in the model's main runs, so any that stays shuts the face, and limits the growth by assumption. A lack of deposition by the precursor alone, or a window's upper end, is therefore no sign that it's stable. Near or below the simulated amounts of CHC*, DFT's layers rebuild the face or react, so their saturation is unsure, and a real face may go on reacting.", "rev-vdW-DF2": 0.0, "r²SCAN+rVV10": 0.0, "optB88-vdW": 0.0, "RPBE": 0.0}, {"member": "H2", "note": "The precursor's own deposition leaves 25 K of rev-vdW-DF2's window if its carbon can also become graphite with no barrier. At 225 °C rev-vdW-DF2 favours solid C after Rh(acac)(CO)2, by 1.14 eV an atom. The model keeps such atoms on top, for another dose to remove, so a real film may be less pure, or that solid. The precursor's carbon has no sink in the model's main runs, so any that stays shuts the face, and limits the growth by assumption. A lack of deposition by the precursor alone, or a window's upper end, is therefore no sign that it's stable.", "RPBE": 0.0}, {"member": "H2O", "note": "With shared crowding, 0 K. The precursor's own deposition leaves 0 K of rev-vdW-DF2's window if its carbon can also become graphite with no barrier. The model keeps such atoms on top, for another dose to remove, so a real film may be less pure, or that solid. The precursor's carbon has no sink in the model's main runs, so any that stays shuts the face, and limits the growth by assumption. A lack of deposition by the precursor alone, or a window's upper end, is therefore no sign that it's stable.", "optB88-vdW": 0.0}, {"member": "H2O2", "note": "With shared crowding, 0 K. The precursor's own deposition leaves 0 K of rev-vdW-DF2's window if its carbon can also become graphite with no barrier. The model keeps such atoms on top, for another dose to remove, so a real film may be less pure, or that solid. The precursor's carbon has no sink in the model's main runs, so any that stays shuts the face, and limits the growth by assumption. A lack of deposition by the precursor alone, or a window's upper end, is therefore no sign that it's stable. Near or below the simulated amounts of CHC*, DFT's layers rebuild the face or react, so their saturation is unsure, and a real face may go on reacting.", "optB88-vdW": 75.0}, {"member": "HCHO", "note": "The precursor's carbon has no sink in the model's main runs, so any that stays shuts the face, and limits the growth by assumption. A lack of deposition by the precursor alone, or a window's upper end, is therefore no sign that it's stable. Near or below the simulated amounts of CHC*, DFT's layers rebuild the face or react, so their saturation is unsure, and a real face may go on reacting.", "rev-vdW-DF2": 0.0, "r²SCAN+rVV10": 0.0, "optB88-vdW": 0.0, "RPBE": 0.0}, {"member": "HCOOH", "note": "The precursor's carbon has no sink in the model's main runs, so any that stays shuts the face, and limits the growth by assumption. A lack of deposition by the precursor alone, or a window's upper end, is therefore no sign that it's stable. Near or below the simulated amounts of CHC*, DFT's layers rebuild the face or react, so their saturation is unsure, and a real face may go on reacting.", "rev-vdW-DF2": 0.0, "r²SCAN+rVV10": 0.0, "optB88-vdW": 0.0, "RPBE": 0.0}, {"member": "HI and then H2", "note": "With shared crowding, 0 K. The precursor's own deposition leaves 0 K of rev-vdW-DF2's window if its carbon can also become graphite with no barrier. The model keeps such atoms on top, for another dose to remove, so a real film may be less pure, or that solid. The precursor's carbon has no sink in the model's main runs, so any that stays shuts the face, and limits the growth by assumption. A lack of deposition by the precursor alone, or a window's upper end, is therefore no sign that it's stable. Near or below the simulated amounts of CHC*, DFT's layers rebuild the face or react, so their saturation is unsure, and a real face may go on reacting.", "RPBE": 0.0}, {"member": "N2H4", "note": "With shared crowding, 0 K. The precursor's own deposition leaves 0 K of rev-vdW-DF2's window if its carbon can also become graphite with no barrier. The model keeps such atoms on top, for another dose to remove, so a real film may be less pure, or that solid. The precursor's carbon has no sink in the model's main runs, so any that stays shuts the face, and limits the growth by assumption. A lack of deposition by the precursor alone, or a window's upper end, is therefore no sign that it's stable.", "optB88-vdW": 0.0}, {"member": "N2O", "note": "With shared crowding, 50 K. The precursor's own deposition leaves 0 K of rev-vdW-DF2's window if its carbon can also become graphite with no barrier. The model keeps such atoms on top, for another dose to remove, so a real film may be less pure, or that solid. The precursor's carbon has no sink in the model's main runs, so any that stays shuts the face, and limits the growth by assumption. A lack of deposition by the precursor alone, or a window's upper end, is therefore no sign that it's stable.", "optB88-vdW": 0.0, "RPBE": 75.0}, {"member": "NH3", "note": "The precursor's carbon has no sink in the model's main runs, so any that stays shuts the face, and limits the growth by assumption. A lack of deposition by the precursor alone, or a window's upper end, is therefore no sign that it's stable. Near or below the simulated amounts of CHC*, DFT's layers rebuild the face or react, so their saturation is unsure, and a real face may go on reacting.", "rev-vdW-DF2": 0.0, "r²SCAN+rVV10": 0.0, "optB88-vdW": 0.0, "RPBE": 0.0}, {"member": "NH3 and then H2", "note": "The precursor's own deposition leaves 25 K of rev-vdW-DF2's window if its carbon can also become graphite with no barrier. At 225 °C rev-vdW-DF2 favours solid C after Rh(acac)(CO)2, by 1.14 eV an atom; and C after NH3, by 1.14 eV an atom. The model keeps such atoms on top, for another dose to remove, so a real film may be less pure, or that solid. The precursor's carbon has no sink in the model's main runs, so any that stays shuts the face, and limits the growth by assumption. A lack of deposition by the precursor alone, or a window's upper end, is therefore no sign that it's stable.", "RPBE": 0.0}, {"member": "O2", "note": "With shared crowding, 0 K. The precursor's own deposition leaves 25 K of rev-vdW-DF2's window if its carbon can also become graphite with no barrier. The model keeps such atoms on top, for another dose to remove, so a real film may be less pure, or that solid. Its outcome depends on steps whose tops weren't found. The precursor's carbon has no sink in the model's main runs, so any that stays shuts the face, and limits the growth by assumption. A lack of deposition by the precursor alone, or a window's upper end, is therefore no sign that it's stable. RhO2 leaves as fast as its vapour pressure in the model allows at 350 to 400 °C in RPBE. That rate is an upper bound, and the pressure can be several powers of ten off, so any etching, onset or end of growth there is unsure."}, {"member": "O2 and then CH3OH", "note": "With shared crowding, 0 K. The precursor's own deposition leaves 50 K of rev-vdW-DF2's window if its carbon can also become graphite with no barrier. The model keeps such atoms on top, for another dose to remove, so a real film may be less pure, or that solid. Its outcome depends on steps whose tops weren't found. The precursor's carbon has no sink in the model's main runs, so any that stays shuts the face, and limits the growth by assumption. A lack of deposition by the precursor alone, or a window's upper end, is therefore no sign that it's stable. RhO2 leaves as fast as its vapour pressure in the model allows at 350 to 400 °C in RPBE. That rate is an upper bound, and the pressure can be several powers of ten off, so any etching, onset or end of growth there is unsure."}, {"member": "O2 and then H2", "note": "The precursor's own deposition leaves 50 K of rev-vdW-DF2's window if its carbon can also become graphite with no barrier. The model keeps such atoms on top, for another dose to remove, so a real film may be less pure, or that solid. The precursor's carbon has no sink in the model's main runs, so any that stays shuts the face, and limits the growth by assumption. A lack of deposition by the precursor alone, or a window's upper end, is therefore no sign that it's stable. RhO2 leaves as fast as its vapour pressure in the model allows at 350 to 400 °C in RPBE. That rate is an upper bound, and the pressure can be several powers of ten off, so any etching, onset or end of growth there is unsure. Up to 400 °C the film is etched as RhO2 in only some functionals (400 °C in RPBE), so that may be their error. At 400 °C that gas's vapour pressure is about 1e-16 Pa in rev-vdW-DF2, 1e-21 Pa in r²SCAN+rVV10, 1e-17 Pa in optB88-vdW and 1e-4 Pa in RPBE."}, {"member": "O2 and then NH3", "note": "With shared crowding, 0 K. The precursor's own deposition leaves 25 K of rev-vdW-DF2's window if its carbon can also become graphite with no barrier. The model keeps such atoms on top, for another dose to remove, so a real film may be less pure, or that solid. Its outcome depends on steps whose tops weren't found. The precursor's carbon has no sink in the model's main runs, so any that stays shuts the face, and limits the growth by assumption. A lack of deposition by the precursor alone, or a window's upper end, is therefore no sign that it's stable. RhO2 leaves as fast as its vapour pressure in the model allows at 350 to 400 °C in RPBE. That rate is an upper bound, and the pressure can be several powers of ten off, so any etching, onset or end of growth there is unsure."}, {"member": "O3", "note": "With shared crowding, 0 K. The precursor's own deposition leaves 50 K of rev-vdW-DF2's window if its carbon can also become graphite with no barrier. The model keeps such atoms on top, for another dose to remove, so a real film may be less pure, or that solid. The precursor's carbon has no sink in the model's main runs, so any that stays shuts the face, and limits the growth by assumption. A lack of deposition by the precursor alone, or a window's upper end, is therefore no sign that it's stable.", "RPBE": 225.0}, {"member": "O3 and then H2", "note": "With shared crowding, 25 K. The model keeps such atoms on top, for another dose to remove, so a real film may be less pure, or that solid. The precursor's carbon has no sink in the model's main runs, so any that stays shuts the face, and limits the growth by assumption. A lack of deposition by the precursor alone, or a window's upper end, is therefore no sign that it's stable.", "RPBE": 375.0}, {"member": "Si2H6", "note": "The precursor's carbon has no sink in the model's main runs, so any that stays shuts the face, and limits the growth by assumption. A lack of deposition by the precursor alone, or a window's upper end, is therefore no sign that it's stable. Near or below the simulated amounts of CHC*, DFT's layers rebuild the face or react, so their saturation is unsure, and a real face may go on reacting.", "rev-vdW-DF2": 0.0, "r²SCAN+rVV10": 0.0, "optB88-vdW": 0.0, "RPBE": 0.0}, {"member": "SiH4", "note": "The precursor's carbon has no sink in the model's main runs, so any that stays shuts the face, and limits the growth by assumption. A lack of deposition by the precursor alone, or a window's upper end, is therefore no sign that it's stable. Near or below the simulated amounts of CHC*, DFT's layers rebuild the face or react, so their saturation is unsure, and a real face may go on reacting.", "rev-vdW-DF2": 0.0, "r²SCAN+rVV10": 0.0, "optB88-vdW": 0.0, "RPBE": 0.0}, {"member": "Zn(C2H5)2", "note": "The precursor's carbon has no sink in the model's main runs, so any that stays shuts the face, and limits the growth by assumption. A lack of deposition by the precursor alone, or a window's upper end, is therefore no sign that it's stable. That rate is an upper bound, and the pressure can be several powers of ten off, so any etching, onset or end of growth there is unsure. Near or below the simulated amounts of CHC*, DFT's layers rebuild the face or react, so their saturation is unsure, and a real face may go on reacting.", "rev-vdW-DF2": 0.0, "r²SCAN+rVV10": 0.0, "optB88-vdW": 0.0, "RPBE": 0.0}, {"member": "chd", "note": "The precursor's carbon has no sink in the model's main runs, so any that stays shuts the face, and limits the growth by assumption. A lack of deposition by the precursor alone, or a window's upper end, is therefore no sign that it's stable.", "rev-vdW-DF2": 0.0, "optB88-vdW": 0.0, "RPBE": 0.0}]}]}